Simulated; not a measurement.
{"series": "Adsorption of CF2 on monoclinic ZrO₂(-111), beyond DFT", "what_changes": "how the surface is ended", "about": "These values are gathered from the members' own records, and the series may have further members that aren't given here. A pair of members is compared in the methods that have both. The methods disagree on it if two put it in opposite orders, each by more than any stated margin, and it's otherwise too close to tell if one is within that margin. Signs are counted likewise. A percentage is null where the mean size is within the margin. Agreement between methods doesn't show that they're right.", "quantities": [{"quantity": "adsorption energy, in eV", "methods_and_checks": ["Plane-wave PAW DFT, with one adsorbate in a periodic slab's cell. A learned potential proposed the poses, r²SCAN+rVV10 relaxed the best, and the other functionals took its lowest structure, which they relaxed again on metals and left as it was elsewhere, so another form may be lower in them. Each value is for the lowest structure found in which the adsorbate stays whole, counted from the clean slab and the free adsorbate, and is negative for binding. A member that reacted in every start, or in effect in its lowest structure, is missing. Reactions weren't searched for and no barrier was calculated, so a member with no remark on a lower product may be only metastable too. Members can also differ in their cell, as each one's coverage shows, and unlike surfaces in their slab's thickness and in how fully they're ended. The methods beyond DFT are single points on r²SCAN+rVV10's structures. The RPA takes the whole slab and PBEsol's orbitals, and rSE adds renormalised single excitations. A CCSD(T)-corrected value is RPA+rSE's on the slab, or failing that r²SCAN+rVV10's, plus CCSD(T)'s difference from it on a capped cluster."], "members": [{"member": "bare monoclinic ZrO₂(-111)", "note": "0.8 per nm²; C bonded to the surface's Zr at 2.42 Å, with 1 C–F bond much stretched, with 1 Zr–O bond of the slab opened; the search also met a lower product of a reaction, at -3.34 eV in r²SCAN+rVV10; in r²SCAN+rVV10 its class is unchecked against measurements; its own record has a doubt; in RPA+rSE its class is unchecked against measurements", "RPA+rSE": -1.69, "RPA": -1.73, "r²SCAN+rVV10": -2.13, "rev-vdW-DF2": -1.87, "RPBE-D3": -1.51, "HSE06-D3": -2.14, "ωB97M-V": -1.94}, {"member": "hydroxylated monoclinic ZrO₂(-111), with 4.5 bridging OH per nm²", "note": "0.8 per nm²; C bonded to the surface's Zr at 2.38 Å, hydrogen-bonded; the search also met a lower product of a reaction, at -1.97 eV in r²SCAN+rVV10; in r²SCAN+rVV10 its class is unchecked against measurements; in RPA+rSE its class is unchecked against measurements", "RPA+rSE": -1.37, "RPA": -1.37, "r²SCAN+rVV10": -1.8, "rev-vdW-DF2": -1.52, "RPBE-D3": -1.11, "HSE06-D3": -1.75, "ωB97M-V": -1.61}], "agreement": {"margin": 0.05, "all methods": {"on_each_member's_sign": {"agree": 2, "disagree": 0}, "on_each_pair's_order": {"agree": 1, "disagree": 0}}, "RPA against RPA+rSE": {"on_each_member's_sign": {"agree": 2, "disagree": 0}, "on_each_pair's_order": {"agree": 1, "disagree": 0}, "mean_difference": -0.02, "mean_absolute_difference_as_percent_of_the_mean_size": 1.3, "mean_absolute_difference_in_changes_between_members_as_percent_of_their_mean_size": 12.5}, "r²SCAN+rVV10 against RPA+rSE": {"on_each_member's_sign": {"agree": 2, "disagree": 0}, "on_each_pair's_order": {"agree": 1, "disagree": 0}, "mean_difference": -0.435, "mean_absolute_difference_as_percent_of_the_mean_size": 28.4, "mean_absolute_difference_in_changes_between_members_as_percent_of_their_mean_size": 3.1}, "rev-vdW-DF2 against RPA+rSE": {"on_each_member's_sign": {"agree": 2, "disagree": 0}, "on_each_pair's_order": {"agree": 1, "disagree": 0}, "mean_difference": -0.165, "mean_absolute_difference_as_percent_of_the_mean_size": 10.8, "mean_absolute_difference_in_changes_between_members_as_percent_of_their_mean_size": 9.4}, "RPBE-D3 against RPA+rSE": {"on_each_member's_sign": {"agree": 2, "disagree": 0}, "on_each_pair's_order": {"agree": 1, "disagree": 0}, "mean_difference": 0.22, "mean_absolute_difference_as_percent_of_the_mean_size": 14.4, "mean_absolute_difference_in_changes_between_members_as_percent_of_their_mean_size": 25.0}, "HSE06-D3 against RPA+rSE": {"on_each_member's_sign": {"agree": 2, "disagree": 0}, "on_each_pair's_order": {"agree": 1, "disagree": 0}, "mean_difference": -0.415, "mean_absolute_difference_as_percent_of_the_mean_size": 27.1, "mean_absolute_difference_in_changes_between_members_as_percent_of_their_mean_size": 21.9}, "ωB97M-V against RPA+rSE": {"on_each_member's_sign": {"agree": 2, "disagree": 0}, "on_each_pair's_order": {"agree": 1, "disagree": 0}, "mean_difference": -0.245, "mean_absolute_difference_as_percent_of_the_mean_size": 16.0, "mean_absolute_difference_in_changes_between_members_as_percent_of_their_mean_size": 3.1}}}]}